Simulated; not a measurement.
{"property": "how strain changes a point defect's energies", "host": "polar Hf0.5Zr0.5O2 with its cations ordered", "formula": "HfZrO4", "defect": "La on a site of Zr", "symbol": "La_Zr", "method": "Plane-wave PAW DFT, in a supercell of 144 sites with one k-point away from Γ, Gaussian smearing of 0.01 eV and no symmetry, at 0 K and without vibrations, dispersion or spin–orbit coupling. Each charge starts from its own lowest site, structure and spin, which a search of many sites, rebonded shapes and random moves had found in r²SCAN and HSE06, without strain and with an older build. HSE06 relaxed the atoms to 0.005 eV/Å without strain, and to 0.01 at each strain of the series. DD-r²SCAN and r²SCAN each moved the atoms again, without strain. Each method has its own lattice and elastic constants, and its cutoff's middle is 510 eV in HSE06, 570 eV in DD-r²SCAN and 570 eV in r²SCAN. DD-r²SCAN is a dielectric-dependent global hybrid on r²SCAN, whose 20.5% of exact exchange is the inverse of r²SCAN's optical permittivity. Each relaxed cell was searched for lower electronic states. A strained one starts from the unstrained structure and magnetic order, so another form may come lower under strain. Dipoles come from the stress less the perfect supercell's, averaged over the defect's own symmetry. Charged formation energies have Kumagai and Oba's correction, with r²SCAN's static permittivity and its slope in the strain. Their dipoles take the band edge's own slope, in place of the program's estimated offset.", "known_error": "Against measurements, and as a share of their mean size, HSE06 missed the volumes of 12 dopants in Si, Ge, GaAs and diamond by 20% on average, the pressure shifts of 16 levels in Si, Ge, GaAs and InP by 19%, and the traceless dipoles of 6 defects in Si and diamond by 26%, with every clear sign right. Most of those levels' shifts are largely the band's own. No other host was checked, and so no oxide or nitride.", "definitions": "Strain and stress are positive in tension. The conventional cell's a lies along x and its b in the plane of x and y, and tensors are listed as xx, yy, zz, yz, xz and xy. The elastic dipole is minus the formation energy's slope in the strain, with the atoms' chemical potentials fixed. The relaxation volume is that energy's slope in the pressure, where 1 Å³ is 6.24 meV/GPa. It's the crystal's change of volume at a fixed number of sites. An atom's listed neighbours are only its nearest, and may leave out bonds that are over about a tenth longer. A charged defect's values depend on where its electrons go, and have the Fermi level tied to the valence band's top unless they name the conduction band. Where a strain splits either edge, dipoles and slopes take its mean, while the series takes the highest valence state and the lowest conduction one. Under biaxial strain the crystal is a film on the named plane with a free face, and under uniaxial stress a bar along the named direction with free sides, both by linear elasticity. The values hold only for the printed form and its copies under the host's symmetry. Any form on an unlike site or along an unlike bond wasn't strained, though it can lie close in energy and have slopes of the other sign.", "notes": ["By the search it can also take the charge 0, +1 and +2, at which it wasn't strained."], "host_crystal": {"space_group": "Pc", "a_b_c_Å": {"HSE06": [5.256, 5.046, 5.072], "DD-r²SCAN": [5.242, 5.034, 5.059], "r²SCAN": [5.265, 5.051, 5.078]}, "β_in_HSE06_degrees": 90.2, "volume_per_atom_Å3": {"HSE06": 11.21, "DD-r²SCAN": 11.13, "r²SCAN": 11.25}, "bulk_modulus_GPa": {"HSE06": 215, "DD-r²SCAN": 227, "r²SCAN": 214}, "elastic_constants_in_HSE06_GPa": {"C11": 370, "C12": 141, "C13": 105, "C22": 415, "C23": 132, "C25": 3, "C33": 406, "C35": 3, "C44": 95, "C46": -2, "C55": 88, "C66": 130}, "band_gap_eV": {"HSE06": 5.63, "DD-r²SCAN": 6.36, "r²SCAN": 4.47}, "gap_under_pressure_meV_per_GPa": {"HSE06": 10.9, "DD-r²SCAN": 13.5, "r²SCAN": 13.0}, "dipole_to_add_per_unit_charge_for_the_conduction_band_in_HSE06_eV": [-0.3, 3.6, 4.3, 0.0, 0.6, 0.0]}, "states": [{"charge": -1, "net_spin_μB": 0, "structure_in_HSE06": {"point_group_within_0.1_Å": "1", "in_words": "One La has 7 O at 2.22 to 2.45 Å and 1 O at 2.96 Å, and lies on a site of Zr, which in the perfect crystal has 7 neighbours at a mean 2.16 Å.", "nearest_atoms_Å": ["La 0.00 0.00 0.00", "O 0.85 1.85 -0.89", "O 1.42 -1.21 1.34", "O -1.99 1.00 -0.86", "O -0.73 0.96 2.06", "O 1.61 -1.21 -1.37", "O -1.25 -1.55 -1.38", "O -1.40 -1.51 1.33", "O 1.90 1.53 1.69"]}, "Bader_charges_and_volumes_in_HSE06": "La +2.18 e and 16.0 Å³; the perfect host's Hf +2.78 e and 9.7 Å³; the perfect host's O -1.38 e and 11.9 Å³; the perfect host's Zr +2.74 e and 9.8 Å³", "elastic_dipole_eV": {"HSE06": [14.7, 22.4, 20.1, -3.0, -1.6, 0.3], "DD-r²SCAN": [15.6, 23.2, 20.5, -3.0, -1.7, 0.3], "r²SCAN": [14.5, 21.9, 19.5, -2.8, -1.5, 0.3]}, "relaxation_volume_Å3": {"HSE06": 14.0, "DD-r²SCAN": 13.8, "r²SCAN": 13.8}, "relaxation_volume_with_the_Fermi_level_at_the_conduction_band_Å3": {"HSE06": 12.2, "DD-r²SCAN": 11.6, "r²SCAN": 11.7}, "slopes_of_the_formation_energy": {"meV_per_%_of_biaxial_strain": {"(0 0 1)": {"HSE06": -254, "DD-r²SCAN": -265, "r²SCAN": -246}}, "meV_per_%_of_strain_under_uniaxial_stress": {"[1 0 0]": {"HSE06": -49, "DD-r²SCAN": -49, "r²SCAN": -45}}}}], "agreement_of_the_methods": "Each of the defect's volumes and slopes has 3 methods. Of the 4 that aren't close to zero, they agree on every sign, and their range is a median 6% of the largest size.", "series_in_HSE06": {"hydrostatic_pressure": {"volume_change_%": [-1.5, 0.0, 1.5], "pressure_GPa": [3.38, 0.0, -3.06], "band_gap_eV": [5.668, 5.627, 5.598], "charge_-1": {"change_in_formation_energy_meV": [287, 0, -272], "mean_distance_from_La_to_its_7_nearest_O_Å": [2.359, 2.371, 2.383]}}, "biaxial_strain_on_(0 0 1)": {"strain_%": [-2.0, -1.0, 0.0, 1.0, 2.0], "stress_GPa": [-10.21, -4.89, 0.0, 4.36, 8.01], "volume_change_per_unit_strain": 1.42, "band_gap_eV": [5.648, 5.638, 5.627, 5.625, 5.643], "rise_of_the_valence_top_beyond_its_mean_slope_meV": [0, -1, 0, -4, -19], "charge_-1": {"change_in_formation_energy_meV": [510, 257, 0, -245, -464], "mean_distance_from_La_to_its_7_nearest_O_Å": [2.35, 2.36, 2.371, 2.382, 2.395]}}, "uniaxial_stress_along_[1 0 0]": {"strain_%": [-1.0, 0.0, 1.0], "stress_GPa": [-3.24, 0.0, 2.98], "volume_change_per_unit_strain": 0.55, "band_gap_eV": [5.607, 5.627, 5.648], "charge_-1": {"change_in_formation_energy_meV": [50, 0, -47], "mean_distance_from_La_to_its_7_nearest_O_Å": [2.367, 2.371, 2.375]}}}, "run_times": ["HSE06 relaxation and search for lower states of the perfect supercell, in the DFT code (144 atoms): 38 s on one H100.", "HSE06 relaxation and search for lower states, in the DFT code (144 atoms): 49 s on one H200.", "HSE06 relaxations and searches for lower states under strain of the perfect supercell, in the DFT code, 2 runs (144 atoms): 71 to 140 s each on one H200.", "HSE06 relaxations and searches for lower states under strain of the perfect supercell, in the DFT code (144 atoms): 72 s on one H100.", "HSE06 relaxations and searches for lower states under strain, in the DFT code (144 atoms): 258 s on one H200.", "DD-r²SCAN relaxation and search for lower states of the perfect supercell, in the DFT code (144 atoms): 51 s on one H100.", "DD-r²SCAN relaxation and search for lower states, in the DFT code (144 atoms): 47 s on one H200.", "r²SCAN relaxation and search for lower states of the perfect supercell, in the DFT code (144 atoms): 185 s on 8 vCPUs (AMD EPYC).", "r²SCAN relaxation and search for lower states, in the DFT code (144 atoms): 308 s on 8 vCPUs (Intel Xeon)."]}